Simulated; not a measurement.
{"formula": "Zn2(TeO3)F2", "space_group": "Pnma", "property": "band gap", "method": {"name": "HSE06, without phonons or spin–orbit coupling, but for the values that name the coupling", "program": "dft", "known_error": "In our tests on crystals other than halides to which it gave 4 to 6 eV, HSE06 missed 14 measured band gaps by 0.4 eV on average, nearly always too narrow, and 28 edges of absorption by as much, either way."}, "notes": ["The change that spin–orbit coupling makes to the gap is from HSE06 made self-consistent with it.", "Coordinates of k are in the reciprocal axes of the conventional cell."], "values": {"band_gap_eV": 5.41, "gap_type": "direct", "valence_top_at": "zone-boundary point k = (0, 0.5, 0.5)", "conduction_bottom_at": "zone-boundary point k = (0, 0.5, 0.5)", "least_direct_gap_eV": 5.41, "band_gap_with_spin_orbit_eV": 5.37, "least_direct_gap_with_spin_orbit_eV": 5.37}, "structure": {"cell": {"a": 7.452, "b": 10.166, "c": 5.246}, "sites": [["Zn", "8d", 0.0835, 0.0694, 0.2415], ["Te", "4c", 0.3003, 0.25, 0.6851], ["O", "4c", 0.1489, 0.25, 0.3896], ["O", "8d", 0.0413, 0.6166, 0.086], ["F", "8d", 0.162, 0.5421, 0.5701]], "relaxed_in": "r²SCAN", "starting_structure": "a guess, made by putting other elements into another crystal's structure, and relaxing or resizing it with learned potentials"}, "ground_state": {"method": "r²SCAN", "program": "dft", "energy_above_hull_meV_per_atom": 0, "band_gap_eV": 4.35, "band_gap_with_spin_orbit_eV": 4.31, "magnetic_order": "none"}, "run_times": {"this_property": ["HSE06 single point with band energies, 2 runs (32 atoms, 18 k-points): 21 s (bands at 1 k-point) and 41 s (bands at 10 k-points) on 16 vCPUs (AMD EPYC).", "HSE06+SOC single point with band energies (32 atoms, 18 k-points, bands at 1 k-point): 2.2 min on 32 vCPUs (AMD EPYC).", "Together these used 86 vCPU-minutes."]}}